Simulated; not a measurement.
{"material": "Cmme Pb₂OClF(010) on Pnma Ba₅P₄(010)", "family": "junctions of semiconductors and insulators", "design": {"substrate": "Ba5P4", "film": "Pb2OClF", "fit": 1}, "method": "Our DFT code. r²SCAN+rVV10 with PAW at 480 eV and a dipole correction, on two stoichiometric slabs that meet at one interface, in vacuum. A metal's slab is about 12 Å thick, and another's about 18 to 22 Å, or less in the densest crystals. The learned potential PET-MAD, with D3, thins the strained film, relaxes each slab's far face, and searches the placings of a few stored endings. It moves a magnetic metal, and some other magnets, only as a whole, and those thin as a usual metal does. For up to three pairs of endings, DFT then relaxes up to 6 Å on each side of the interface, with the rest of the film rigid, and the same atoms of each slab alone. The values are those of the pair with the highest work of separation less the cost of its two cuts, which is the potential's less what the bare slabs gain in DFT. Band edges are the unstrained bulk crystals' in HSE06, plus spin–orbit shifts from r²SCAN in VASP where an element is as heavy as Cu (in a magnet, only with Se, Br, Te or I). They are lined up by the atoms' potentials in each slab's middle, and followed to the interface along any field there. Where a metal's carriers enter r²SCAN's own bands, they are read just behind the relaxed atoms. The crystals were relaxed once beforehand in VASP's r²SCAN+rVV10, and PET-MAD ranked their faces.", "check_against_measurements": {"summary": "The valence offsets were compared with published measurements on 103 pairs, whatever face was measured, and the conduction offsets on 40, many of them derived from measured gaps. They were 0.91 and 0.93 eV off (root mean square). Half of the valence offsets were within 0.38 eV, but 19 missed by over 1 eV, and the worst by 3.9 eV. Sorted afterwards, those with a face that is said to be made neutral by a partly filled plane, or with a warning of a field, did no better than predicting no change, and those with a gap of over 6 eV were about 1.2 eV off. The work and the dipole are unchecked. About a fifth of the library was added after this comparison: most of its magnets, ordered alloys and semimetals, every crystal of over 24 atoms, and those with Pr, Nd or a noble gas.", "properties": {"valence offset": {"bar": "missed, with a mean error in a change of 0.92 eV, against a bar of 0.35 and 1.76 for predicting no change", "least_change_taken_as_resolved": "0.95 eV"}, "conduction offset": {"bar": "missed, with a mean error in a change of 0.70 eV, against a bar of 0.35 and 1.42 for predicting no change", "least_change_taken_as_resolved": "0.95 eV"}}}, "known_limit": "Our DFT code often warns that a k-mesh, which is shifted off Γ, lacks the crystal's symmetry. For 107 bulk crystals with that warning, the HSE06 gaps were within 0.1 eV of VASP's. Its effect on the slabs is untested.", "no_result": "The band edges of bulk Ba₅P₄ couldn't be calculated, so no DFT was run on the interface. The electrons did not reach self-consistency.", "run_times": ["r²SCAN+rVV10 potentials and edges of a bulk crystal in our DFT code, 2 runs (10 to 36 atoms): 8 to 35 s each on 16 vCPUs (AMD EPYC, Intel Xeon).", "HSE06 band edges of a bulk crystal in our DFT code (36 atoms): 22 s on 60 vCPUs (AMD EPYC).", "HSE06 band edges of a bulk crystal in our DFT code (10 atoms): 8 s on 16 vCPUs (AMD EPYC).", "structure search with the learned potential PET-MAD and D3 (114 atoms): 303 s on 16 vCPUs (AMD EPYC)."]}